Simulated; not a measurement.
{"formula": "Ba7Nb3O15", "space_group": "P1", "property": "magnetic ground state among collinear orders", "method": {"name": "r²SCAN", "program": "dft", "known_error": "On insulators without a U in our tests, it told rightly whether a magnet has a net moment or is an antiferromagnet in 124 of 135, missed measured ordered moments by 0.4 μB on average, and gave an order to 9 of 22 that really have none. Its competing phases and elements may have used one too. Put on one zero, their energies agreed within 0.13 meV per atom in nine of ten, but about one magnetic run in fifty ended in another state."}, "notes": ["The moments are spins alone, and a site's is that within a sphere whose radius is about 0.4 of its atom's shortest bond.", "A label such as O3 counts that element's sites, in the structure's order.", "Where the moments lie on non-metals, the gap in r²SCAN can be far narrower than a hybrid functional's."], "caution": "Some of these results are doubtful; see the notes after them.", "structure": {"cell": {"a": 8.987, "b": 10.663, "c": 10.738, "alpha": 79.07, "beta": 63.9, "gamma": 64.6}, "sites": [["Ba", "1a", 0, 0, 0], ["Ba", "1a", -0.0061, 0.9224, 0.6448], ["Ba", "1a", 0.0995, 0.124, 0.2633], ["Ba", "1a", 0.1675, 0.3265, 0.835], ["Ba", "1a", 0.1804, 0.474, 0.1773], ["Ba", "1a", 0.3098, 0.5252, 0.4304], ["Ba", "1a", 0.4077, 0.7284, 0.0633], ["Ba", "1a", 0.4175, 0.9207, 0.6449], ["Ba", "1a", 0.515, 0.1332, 0.2737], ["Ba", "1a", 0.6437, 0.1739, 0.5265], ["Ba", "1a", 0.6579, 0.3199, 0.8681], ["Ba", "1a", 0.7372, 0.5119, 0.4432], ["Ba", "1a", 0.822, 0.6483, 0.7046], ["Ba", "1a", 0.8401, 0.7231, 0.054], ["Nb", "1a", 0.0919, 0.2233, 0.5716], ["Nb", "1a", 0.3157, 0.6141, 0.7525], ["Nb", "1a", 0.4338, 0.8236, 0.3511], ["Nb", "1a", 0.5085, 0.0332, 0.9501], ["Nb", "1a", 0.7314, 0.4246, 0.1328], ["Nb", "1a", 0.9431, 0.8243, 0.3522], ["O", "1a", 0.0545, 0.7586, 0.1591], ["O", "1a", 0.0704, 0.0913, 0.7311], ["O", "1a", 0.1409, 0.5768, 0.7048], ["O", "1a", 0.1515, 0.8246, 0.3567], ["O", "1a", 0.1614, 0.2972, 0.3822], ["O", "1a", 0.1377, 0.7887, 0.8294], ["O", "1a", 0.2693, 0.0048, 0.4432], ["O", "1a", 0.2915, 0.0185, 0.9771], ["O", "1a", 0.293, 0.5013, 0.9078], ["O", "1a", 0.3316, 0.1895, 0.5641], ["O", "1a", 0.3813, 0.2019, 0.0794], ["O", "1a", 0.3588, 0.7329, 0.5355], ["O", "1a", 0.4529, 0.9158, 0.1682], ["O", "1a", 0.4394, 0.4448, 0.6252], ["O", "1a", 0.4964, 0.4508, 0.1368], ["O", "1a", 0.5329, 0.1472, 0.7958], ["O", "1a", 0.5395, 0.6443, 0.2601], ["O", "1a", 0.536, 0.6278, 0.7181], ["O", "1a", 0.6429, 0.8229, 0.3479], ["O", "1a", 0.6884, 0.8589, 0.8747], ["O", "1a", 0.6594, 0.3518, 0.3224], ["O", "1a", 0.6792, 0.0709, 1.0033], ["O", "1a", 0.7525, 0.5566, 0.9732], ["O", "1a", 0.7711, 0.8898, 0.5436], ["O", "1a", 0.8507, 0.0158, 0.2854], ["O", "1a", 0.879, 0.2661, 0.0233], ["O", "1a", 0.9118, 0.4613, 0.1614], ["O", "1a", 0.9026, 0.1962, 0.5471], ["O", "1a", 0.9502, 0.3817, 0.6817], ["O", "1a", 0.9706, 0.6329, 0.4172]], "relaxed_in": "r²SCAN", "starting_structure": "a guess, made by putting other elements into another crystal's structure, and relaxing or resizing it with learned potentials"}, "values": {"magnetic_order": "ferromagnetic", "kind_of_order_is_decided_in_this_method": false, "net_moment_μB_per_formula_unit": 1.0, "magnetisation_T": 0.028, "site_moments_μB": {"O3": 0.44, "O11": 0.47, "O14": 0.47, "O22": 0.44}, "list_of_orders": [{"order": "spins opposed in none of the O11–O14 pairs at 4.99 Å, none of the O22–O3 pairs at 5.59 Å, all of the O11–O14 pairs at 7.14 Å and all of the O11–O22 pairs at 7.41 Å", "energy_meV_per_magnetic_atom": -0.1}, {"order": "spins opposed in none of the O11–O14 pairs at 4.99 Å, none of the O22–O3 pairs at 5.59 Å, none of the O11–O14 pairs at 7.14 Å and all of the O11–O22 pairs at 7.41 Å", "energy_meV_per_magnetic_atom": -0.1}, {"order": "spins opposed in all of the O11–O14 pairs at 4.99 Å, all of the O22–O3 pairs at 5.59 Å, all of the O11–O14 pairs at 7.14 Å and all of the O11–O22 pairs at 7.41 Å", "energy_meV_per_magnetic_atom": 0.0}, {"order": "parallel spins", "energy_meV_per_magnetic_atom": 0}]}, "ground_state": {"method": "r²SCAN", "program": "dft", "energy_above_hull_meV_per_atom": 24}, "notes_on_the_results": {"notes": ["By their coarse meshes of k-points, the list's energies can be several meV off.", "The lowest orders that were compared lie within 1 meV per magnetic atom of each other, so in this method the crystal would order only below about 10 K, if at all, unless other pairs of spins couple more strongly.", "The magnetic order is undecided, since the lowest states are too close to rank with confidence. One of them has opposed spins and no net moment, and the values are for another.", "No state is clearly lower than this one, of those found from 35 collinear starts. The list's distances and energies, per magnetic atom, are from rougher runs with fewer k-points, on the structure relaxed from parallel spins. With the full k-points, and relaxed only where that promised a gain, the best other state lies 0.1 meV per magnetic atom lower. That is so slight that parallel spins are shown by convention. In the rougher runs, an opposed order at 0.0 meV per magnetic atom has a gap in r²SCAN that is 0.06 eV wider than parallel spins'. The list leaves out further states, from 0.0 up. The atoms that count as magnetic here are 13% of the O."]}}